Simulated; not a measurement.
{"formula": "K2GePoO6", "space_group": "R3", "property": "band gap", "method": {"name": "HSE06, without phonons or spin–orbit coupling, but for the values that name the coupling", "program": "dft", "known_error": "In our tests on 31 oxides and halides of Zn, Cd, Ga, In, Ge, Sn or Sb, HSE06's gap was nearly always narrower than the measured one, by 0.55 eV on average."}, "notes": ["HSE06's band edges were sought on its k-mesh, at points where the ground state's bands lie at or near their edges, and where its own levels pointed to a narrower gap. So a place that symmetry doesn't fix is usually taken from those bands, and is only rough.", "The change that spin–orbit coupling makes to the gap is from HSE06 made self-consistent with it.", "Coordinates of k are in the reciprocal axes of the conventional cell.", "The remaining notes are on the crystal's structure and ground state.", "Nearly all the compounds of Po from which the hull is built are copies of like elements' compounds, so a missing competing phase is likelier than usual."], "structure": {"cell": {"a": 5.344, "c": 18.341}, "sites": [["K", "3a", 0, 0, 0], ["K", "3a", 0, 0, 0.2837], ["Ge", "3a", 0, 0, 0.4783], ["Po", "3a", 0, 0, 0.806], ["O", "9b", 0.0139, 0.4074, 0.2041], ["O", "9b", 0.0238, 0.6171, 0.0803]], "relaxed_in": "r²SCAN", "starting_structure": "a guess, made by putting other elements into another crystal's structure, with its cell estimated from like compounds, by learned potentials and a fit to DFT's volumes"}, "values": {"band_gap_eV": 2.91, "gap_type": "indirect", "valence_top_at": "near k = (0.11, 0.11, 1.33)", "conduction_bottom_at": "Γ", "least_direct_gap_eV": 3.03, "least_direct_gap_at": "Γ", "band_gap_with_spin_orbit_eV": 2.94, "least_direct_gap_with_spin_orbit_eV": 3.05}, "ground_state": {"method": "r²SCAN", "program": "dft", "energy_above_hull_meV_per_atom": 42, "band_gap_eV": 1.95, "band_gap_with_spin_orbit_eV": 1.98, "magnetic_order": "none"}, "run_times": {"this_property": ["HSE06 single point with band energies, 2 runs (10 atoms): 20 s (25 k-points, bands at 2 k-points) and 46 s (81 k-points, bands at 5 k-points) on 16 vCPUs (Intel Xeon).", "HSE06+SOC single point with band energies (10 atoms, 25 k-points, bands at 2 k-points): 94 s on 16 vCPUs (Intel Xeon).", "Together these used 43 vCPU-minutes."]}}